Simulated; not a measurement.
{"series": "Adsorption of AlCl3 on the hydroxylated (100) faces of Si and Ge, beyond DFT", "what_changes": "the share of Ge", "about": "These values are gathered from the members' own records, and the series may have further members that aren't given here. A pair of members is compared in the methods that have both. The methods disagree on it if two put it in opposite orders, each by more than any stated margin, and it's otherwise too close to tell if one is within that margin. Signs are counted likewise. A percentage is null where the mean size is within the margin. Agreement between methods doesn't show that they're right.", "quantities": [{"quantity": "adsorption energy, in eV", "methods_and_checks": ["Plane-wave PAW DFT, with one adsorbate in a periodic slab's cell. A learned potential proposed the poses, r²SCAN+rVV10 relaxed the best, and the other functionals took its lowest structure, which they relaxed again on metals and left as it was elsewhere, so another form may be lower in them. Each value is for the lowest structure found in which the adsorbate stays whole, counted from the clean slab and the free adsorbate, and is negative for binding. A member that reacted in every start, or in effect in its lowest structure, is missing. Reactions weren't searched for and no barrier was calculated, so a member with no remark on a lower product may be only metastable too. Members can also differ in their cell, as each one's coverage shows, and unlike surfaces in their slab's thickness and in how fully they're ended. The methods beyond DFT are single points on r²SCAN+rVV10's structures. The RPA takes the whole slab and PBEsol's orbitals, and rSE adds renormalised single excitations. A CCSD(T)-corrected value is RPA+rSE's on the slab, or failing that r²SCAN+rVV10's, plus CCSD(T)'s difference from it on a capped cluster."], "members": [{"member": "Si(100)-(2×1), with one OH and one H on each dimer, and every OH on the same side of the row", "note": "0.8 per nm²; Al bonded to the surface's O at 1.84 Å, hydrogen-bonded; counted from a metastable form of the clean slab; counted from the monomer, though its vapour can be largely dimers; in r²SCAN+rVV10 its class is unchecked against measurements; in CCSD(T) its class is unchecked against measurements", "CCSD(T)-corrected": -1.98, "RPA+rSE": -1.98, "RPA": -1.81, "r²SCAN+rVV10": -2.0, "rev-vdW-DF2": -1.84, "RPBE-D3": -1.67, "HSE06-D3": -2.07, "ωB97M-V": -2.06}, {"member": "Si₀.₅Ge₀.₅(100), with OH on each dimer's Si and H on its Ge, on alternate sides of the row", "note": "0.8 per nm²; Al bonded to the surface's O at 1.85 Å, hydrogen-bonded; counted from the monomer, though its vapour can be largely dimers; in r²SCAN+rVV10 its class is unchecked against measurements; in RPA+rSE its class is unchecked against measurements", "RPA+rSE": -1.87, "RPA": -1.75, "r²SCAN+rVV10": -1.89, "rev-vdW-DF2": -1.71, "RPBE-D3": -1.62, "HSE06-D3": -1.99, "ωB97M-V": -1.96}, {"member": "Ge(100)-(2×1), with one OH and one H on each dimer, and every OH on the same side of the row", "note": "0.8 per nm²; Al bonded to the surface's O at 1.81 Å, hydrogen-bonded; counted from the monomer, though its vapour can be largely dimers; in r²SCAN+rVV10 its class is unchecked against measurements; in RPA+rSE its class is unchecked against measurements", "RPA+rSE": -2.33, "RPA": -2.19, "r²SCAN+rVV10": -2.37, "rev-vdW-DF2": -2.2, "RPBE-D3": -2.03, "HSE06-D3": -2.43, "ωB97M-V": -2.42}], "agreement": {"margin": 0.05, "all methods": {"on_each_member's_sign": {"agree": 3, "disagree": 0}, "on_each_pair's_order": {"agree": 2, "disagree": 0, "too_close_to_tell": 1}}, "RPA against RPA+rSE": {"on_each_member's_sign": {"agree": 3, "disagree": 0}, "on_each_pair's_order": {"agree": 3, "disagree": 0}, "mean_difference": 0.143, "mean_absolute_difference_as_percent_of_the_mean_size": 7.0, "mean_absolute_difference_in_changes_between_members_as_percent_of_their_mean_size": 10.9}, "r²SCAN+rVV10 against RPA+rSE": {"on_each_member's_sign": {"agree": 3, "disagree": 0}, "on_each_pair's_order": {"agree": 3, "disagree": 0}, "mean_difference": -0.0267, "mean_absolute_difference_as_percent_of_the_mean_size": 1.3, "mean_absolute_difference_in_changes_between_members_as_percent_of_their_mean_size": 4.3}, "rev-vdW-DF2 against RPA+rSE": {"on_each_member's_sign": {"agree": 3, "disagree": 0}, "on_each_pair's_order": {"agree": 3, "disagree": 0}, "mean_difference": 0.143, "mean_absolute_difference_as_percent_of_the_mean_size": 7.0, "mean_absolute_difference_in_changes_between_members_as_percent_of_their_mean_size": 6.5}, "RPBE-D3 against RPA+rSE": {"on_each_member's_sign": {"agree": 3, "disagree": 0}, "on_each_pair's_order": {"agree": 2, "disagree": 0, "too_close_to_tell": 1}, "mean_difference": 0.287, "mean_absolute_difference_as_percent_of_the_mean_size": 13.9, "mean_absolute_difference_in_changes_between_members_as_percent_of_their_mean_size": 13.0}, "HSE06-D3 against RPA+rSE": {"on_each_member's_sign": {"agree": 3, "disagree": 0}, "on_each_pair's_order": {"agree": 3, "disagree": 0}, "mean_difference": -0.103, "mean_absolute_difference_as_percent_of_the_mean_size": 5.0, "mean_absolute_difference_in_changes_between_members_as_percent_of_their_mean_size": 6.5}, "ωB97M-V against RPA+rSE": {"on_each_member's_sign": {"agree": 3, "disagree": 0}, "on_each_pair's_order": {"agree": 3, "disagree": 0}, "mean_difference": -0.0867, "mean_absolute_difference_as_percent_of_the_mean_size": 4.2, "mean_absolute_difference_in_changes_between_members_as_percent_of_their_mean_size": 2.2}}}]}